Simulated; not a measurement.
{"property": "nucleation of a metal on a surface: a small cluster, flat against heaped", "metal": "Al", "atoms": 6, "substrate": "bare ZrN(100)", "series": ["Al clusters on bare ZrN(100), by the number of atoms", "Clusters of 6 atoms on bare ZrN(100), by the metal", "Clusters of 6 Al atoms, by the substrate"], "slab": "The slab was cut from the bulk crystal, with 4 atomic layers. The lowest 2 are held at the bulk's places. Its cell has 104 atoms. ", "method": "Plane-wave PAW DFT, with a dipole correction, a 3×3 k-mesh and 0.15 eV of Gaussian smearing, from which the energies are extrapolated to none. r²SCAN+rVV10 (cutoff 510 eV) chose the structures. RPBE (510 eV) and PBEsol (510 eV) relaxed those again wherever they give a value, with no wider search. All are on r²SCAN+rVV10's lattice. In the DFT code each final energy had a search for lower electronic states with collinear spins, which doesn't try every magnetic order. There is no spin–orbit, zero-point or thermal term, and no vibrations were calculated. The free atom is in each method's lowest state, which needn't be the real atom's.", "search": "The learned potentials PET-MAD-S v1.6.0 and PET-OMat-S v1.0.0 (with D3) and a third one relaxed 490 random, grown and altered starts, and any that split or came within 4.3 Å of its periodic image was dropped. r²SCAN+rVV10 at 450 eV on a 2×2 k-mesh shifted off Γ began to relax 22 of their low structures, and went on with 3, of which 2 had the full settings. A potential also chose some of the relaxations' steps, but every structure here ends on DFT's own forces (at most 0.06 eV/Å, or 0.08 in the other relaxed methods).", "definitions": "A cluster is heaped if an atom sits on top of others, or stands over 1.2 Å above one and clearly further from the slab, so an upright one counts. Any other is called flat, and can be tilted, puckered or even three-dimensional. Either may be a saddle. One under which a bond of the slab has parted counts apart, as reacted. Reactions, alloying and defects weren't searched for. But for their difference, the energies are of the lower of flat and heaped, and a positive binding is a gain.", "known_errors": "This method missed our own marks against measurements. In r²SCAN+rVV10, dimers' binding on metals had a median error of 47% (0.09 eV; always guessing the measured median gives 34%), too strong in 6 of 14, with the right sign in 10 of 11 changes over 0.1 eV. Lone atoms' binding, nearly all on metals, had a median error of 26% (0.53 eV; always guessing the measured median gives 15%), too strong in 21 of 26, with the right sign in 48 of 62 changes over 0.1 eV. Whether the flat cluster of six is the lower gave the observed wetting in 50 of 59 pairs, and wrongly said 'wets' in 9 and 'does not wet' in 0, while guessing that metals alone are wetted gets 50. No nitride, silica or passivated face was among these. A search of twice the effort from another seed, on 25 random pairs of this sort, ended over 0.1 eV lower for 8 of 129 structures and as much higher for 1 (by at most 1.2 eV, or 11% of that one's binding against free atoms). It found 6 forms that the first hadn't, and missed 3. With a denser mesh (and a metal one layer thicker) or a wider sheet, the binding per atom of 12 clusters of four against free atoms moved by at most 0.09 eV (2%). Heaped less flat moved by at most 0.11 eV (10% of its mean size), but for one case whose new search missed the lowest heap, by 2.0 eV.", "doubts": ["Some of these results are doubtful; see the notes after them."], "energies_eV": {"heaped less flat, for the whole cluster (positive if flat is lower)": {"r²SCAN+rVV10": 0.67, "RPBE": 0.35, "PBEsol": 0.61}, "binding per atom, against lone adatoms": {"r²SCAN+rVV10": 0.19, "RPBE": 0.28, "PBEsol": 0.36}, "binding of the last atom, against a lone adatom": {"r²SCAN+rVV10": 0.23, "RPBE": 0.35, "PBEsol": 0.48}, "energy per atom over the bulk metal": {"r²SCAN+rVV10": -0.02, "RPBE": 0.19, "PBEsol": 0.09}, "binding per atom, against free atoms": {"r²SCAN+rVV10": 3.75, "RPBE": 2.97, "PBEsol": 3.72}, "binding against two clusters, of 4 and 2 atoms": {"r²SCAN+rVV10": -0.19, "RPBE": -0.1, "PBEsol": 0.05}, "binding against two clusters, of 3 and 3 atoms": {"r²SCAN+rVV10": 0.08, "RPBE": 0.25, "PBEsol": 0.45}}, "agreement_on_the_sign": {"heaped less flat, for the whole cluster (positive if flat is lower)": "all 3 methods agree", "binding per atom, against lone adatoms": "all 3 methods agree"}, "structures_in_r²SCAN+rVV10": {"surface_cell_ang": [[11.67, 0.0], [0.0, 11.67]], "flat": {"shape": "planar", "raised_atoms": 0, "distances_between_neighbours_ang": [3.02, 3.02, 3.07, 3.15, 3.15, 3.17, 3.17], "each_atom's_nearest_in_the_slab_ang": ["N 2.01", "N 2.00", "N 2.01", "N 2.00", "N 2.00", "N 2.00"], "heights_over_the_clean_slab's_highest_atom_but_H_ang": [1.84, 1.85, 1.84, 1.84, 1.85, 1.84], "largest_move_of_a_slab_atom_but_H_ang": 0.26, "bader_charge_e": 1.24, "atoms'_Hirshfeld_moments_muB": [0.0, 0.0, 0.0, 0.0, 0.0, 0.0], "moment_of_the_cell_muB": 0.0, "work_function_eV": 3.86, "binding_within_the_cluster_lifted_off_and_frozen_eV": 8.77, "binding_of_that_frozen_cluster_to_the_slab_eV": 13.75, "distance_to_its_periodic_image_ang": 4.8, "atoms_from_its_middle_ang": ["Al -0.86 -1.28 0.00", "Al -3.46 0.50 0.01", "Al 0.86 1.28 0.00", "Al -1.79 3.02 0.00", "Al 3.46 -0.50 0.01", "Al 1.79 -3.02 0.00"], "nearest_slab_atoms_ang": ["N -3.57 0.46 -1.99", "N 3.57 -0.46 -1.99", "N 1.81 -3.11 -2.00", "N -1.81 3.11 -2.00", "N -0.90 -1.35 -2.01", "N 0.90 1.35 -2.01", "Zr 1.33 -0.89 -1.94", "Zr -1.33 0.89 -1.94", "Zr -5.83 0.00 -1.73", "Zr -0.49 -3.63 -1.84", "Zr 0.49 3.63 -1.84", "Zr -4.11 2.73 -1.89", "Zr 4.11 -2.73 -1.89", "Zr -3.16 -1.85 -1.84", "Zr 3.16 1.85 -1.84", "Zr 2.25 -5.38 -1.88", "Zr -2.25 5.38 -1.88"]}, "heaped": {"shape": "three-dimensional", "raised_atoms": 1, "distances_between_neighbours_ang": [2.63, 2.64, 2.73, 2.75, 2.89, 3.01, 3.12, 3.15], "each_atom's_nearest_in_the_slab_ang": ["Zr 3.34", "N 2.01", "N 2.03", "N 2.02", "N 2.02", "N 1.99"], "heights_over_the_clean_slab's_highest_atom_but_H_ang": [3.29, 1.87, 1.89, 1.88, 1.89, 1.84], "largest_move_of_a_slab_atom_but_H_ang": 0.24, "bader_charge_e": 0.94, "atoms'_Hirshfeld_moments_muB": [0.0, 0.0, 0.0, 0.0, 0.0, 0.0], "moment_of_the_cell_muB": 0.0, "work_function_eV": 4.17, "binding_within_the_cluster_lifted_off_and_frozen_eV": 10.01, "binding_of_that_frozen_cluster_to_the_slab_eV": 11.85, "distance_to_its_periodic_image_ang": 4.8, "atoms_from_its_middle_ang": ["Al -0.67 0.35 1.18", "Al 1.55 0.44 -0.24", "Al -0.43 -1.98 -0.22", "Al -1.45 2.44 -0.23", "Al -2.99 -0.15 -0.22", "Al 3.99 -1.10 -0.27"], "nearest_slab_atoms_ang": ["N 4.07 -1.10 -2.26", "N 1.41 0.66 -2.23", "N -1.29 2.44 -2.24", "N -3.04 -0.21 -2.24", "N -0.42 -2.00 -2.24", "Zr 1.86 -1.71 -2.18", "Zr -0.82 0.23 -2.16", "Zr -3.63 2.08 -2.17", "Zr 6.33 -0.66 -2.01", "Zr 3.69 1.18 -2.15", "Zr -1.77 4.73 -2.14", "Zr 4.55 -3.39 -2.15", "Zr -2.69 -2.53 -2.15", "Zr 0.03 -4.30 -2.14", "Zr 0.98 2.97 -2.12"]}}, "lone_adatom": {"binding_against_the_free_atom_eV": {"r²SCAN+rVV10": 3.57, "RPBE": 2.69, "PBEsol": 3.37}, "in_r²SCAN+rVV10": {"each_atom's_nearest_in_the_slab_ang": ["N 1.96"], "heights_over_the_clean_slab's_highest_atom_but_H_ang": [1.81], "largest_move_of_a_slab_atom_but_H_ang": 0.16, "bader_charge_e": 0.0, "atoms'_Hirshfeld_moments_muB": [0.0], "moment_of_the_cell_muB": 0.0, "work_function_eV": 3.0}}, "free_atom's_unpaired_electrons": {"r²SCAN+rVV10": 1.0, "RPBE": 1.0, "PBEsol": 1.0}, "bulk_metal_cohesive_energy_eV": {"r²SCAN+rVV10": 3.74, "RPBE": 3.16, "PBEsol": 3.81}, "clean_slab_in_r²SCAN+rVV10": {"work_function_eV": 2.29}, "other_runs": "Those of the lone adatom, the clean slab and the other references are in this pair's record of two atoms, and each smaller cluster's in its own.", "notes_on_the_results": {"doubts": ["The program questioned the state or energy of the heaped cluster of 5 in RPBE (density_in_vacuum)."]}, "run_times": ["relaxations with a learned potential, and not DFT, 5 runs (110 atoms): 1 to 23 s each on one shared H100.", "search for a cluster's structures on the learned potential PET-MAD-S v1.6.0 (110 atoms): 656 s on 8 vCPUs (AMD EPYC).", "search for a cluster's structures on the learned potential PET-OMat-S v1.0.0 (110 atoms): 374 s on 8 vCPUs (AMD EPYC).", "r²SCAN+rVV10 points of a first look at a cluster, in the DFT code, 8 runs (110 atoms): 94 to 279 s each on 8 vCPUs (AMD EPYC, AMD EPYC 9755, Intel Xeon).", "r²SCAN+rVV10 points of a first look at a cluster (first steps chosen on PET-OMat-S v1.0.0, corrected to them), in the DFT code, 7 runs (110 atoms): 124 to 341 s each on 8 vCPUs (AMD EPYC, AMD EPYC 9755, Intel Xeon).", "r²SCAN+rVV10 points of a first look at a cluster (first steps chosen on PET-MAD-S v1.6.0, corrected to them), in the DFT code, 7 runs (110 atoms): 146 to 304 s each on 8 vCPUs (AMD EPYC, AMD EPYC 9755, Intel Xeon).", "r²SCAN+rVV10 points that relax a cluster, with the search for lower states (first steps chosen on PET-OMat-S v1.0.0, corrected to them), in the DFT code (110 atoms): 1,965 s on 32 vCPUs (AMD EPYC 9755).", "r²SCAN+rVV10 points that relax a cluster, with the search for lower states, in the DFT code (110 atoms): 1,523 s on 32 vCPUs (AMD EPYC 9755).", "RPBE points that relax a cluster, with the search for lower states (first steps chosen on PET-OMat-S v1.0.0, corrected to them), in the DFT code (110 atoms): 576 s on 32 vCPUs (AMD EPYC 9755).", "PBEsol points that relax a cluster, with the search for lower states (first steps chosen on PET-OMat-S v1.0.0, corrected to them), in the DFT code (110 atoms): 322 s on 32 vCPUs (Intel Xeon).", "r²SCAN+rVV10 single points of a cluster lifted off its slab, with the search for lower states, in the DFT code, 2 runs (6 atoms): 315 to 774 s each on 8 vCPUs (Intel Xeon).", "RPBE points that relax a cluster, with the search for lower states, in the DFT code (110 atoms): 811 s on 32 vCPUs (Intel Xeon).", "PBEsol points that relax a cluster, with the search for lower states, in the DFT code (110 atoms): 575 s on 32 vCPUs (AMD EPYC 9755)."]}